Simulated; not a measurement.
{"formula": "Rb2In2SnO6", "space_group": "C2/m", "property": "orbital make-up of the electronic states", "method": {"name": "r²SCAN, with Löwdin's projections of the states", "program": "our DFT code", "known_error": "In our tests on 61 crystals, our DFT code and VASP agreed within 0.05 eV on a centre and 1 point on a share nine times in ten, but another choice of orbitals often changes a share by 10 to 60% of itself, and typically moves a centre by 0.1 eV, or by 0.3 for an early metal's d and 0.7 for a metal's p."}, "notes": ["Our DFT code projects the states on free atoms' orbitals, made orthogonal by Löwdin's method, and our own script averages over energy, so counts and shares are approximate.", "A shell's centre is the mean energy of the middle 80% of its filled states, over all its element's atoms, and its marks are the means around their 10% and 90% points. Its count includes its share of the bonds, so a formally empty shell has one too.", "What a shell has below the lowest energy that is counted, as in the 2s bands of N, O and F, is left out, so its count can be short.", "Energies are from the valence-band top, and states are counted down to −12 eV, or −17 for Rb 4p, In 5s and Sn 5s. A shell may have gaps between its marks, so its centre is a mean and needn't be a level. Weight in a distant band can pull a mark far out, and the centre too.", "The shares of the highest filled and the lowest empty state are means over any states that are degenerate with them. Those within 0.3 eV can differ, since a flatter band nearby can outweigh that state.", "These states are calculated without spin–orbit coupling, which would split In 5p, Rb 4p and Sn 5p.", "The remaining notes are on the crystal's structure and ground state.", "The gap in r²SCAN is typically 20 to 30% too narrow, by our tests."], "caution": "Some of these results are doubtful; see the notes after them.", "structure": {"cell": {"a": 5.651, "b": 9.738, "c": 6.855, "beta": 106.56}, "sites": [["Rb", "4g", 0, 0.169, 0], ["In", "4h", 0, 0.3345, 0.5], ["Sn", "2c", 0, 0, 0.5], ["O", "4i", 0.2601, 0, 0.3348], ["O", "8j", 0.2156, 0.1609, 0.6661]], "relaxed_in": "r²SCAN", "starting_structure": "a guess, made by putting other elements into another crystal's structure, and relaxing or resizing it with learned potentials"}, "values": {"filled_shells": {"Rb 4p": {"electrons_per_atom": 5.9, "centre_eV": -9.49, "lower_mark_eV": -10.3, "upper_mark_eV": -8.9}, "In 5s": {"electrons_per_atom": 0.6, "centre_eV": -4.09, "lower_mark_eV": -5.7, "upper_mark_eV": -3.3}, "In 5p": {"electrons_per_atom": 0.7, "centre_eV": -2.42, "lower_mark_eV": -4.1, "upper_mark_eV": -1.1}, "Sn 5s": {"electrons_per_atom": 0.7, "centre_eV": -5.49, "lower_mark_eV": -5.7, "upper_mark_eV": -4.9}, "Sn 5p": {"electrons_per_atom": 0.9, "centre_eV": -2.93, "lower_mark_eV": -4.0, "upper_mark_eV": -1.6}, "O 2p": {"electrons_per_atom": 5.0, "centre_eV": -1.55, "lower_mark_eV": -4.1, "upper_mark_eV": -0.2}}, "shares_within_0.3_eV_of_the_valence_band_top_percent": {"O 2p": 95, "the rest": 4}, "shares_within_0.3_eV_of_the_conduction_band_bottom_percent": {"In 5s": 16, "O 2p": 15, "Sn 5s": 7, "the rest": 62}, "shares_of_the_highest_filled_state_percent": {"O 2p": 96, "the rest": 4}, "shares_of_the_lowest_empty_state_percent": {"In 5s": 15, "O 2p": 11, "Sn 5s": 7, "the rest": 67}}, "ground_state": {"method": "r²SCAN", "program": "our DFT code", "energy_above_hull_meV_per_atom": 0, "magnetic_order": "none"}, "notes_on_the_results": {"notes": ["The highest energy at which Rb 4p holds most of the states is −8.80 eV, and the next band begins 3.00 eV above that.", "The rest of the states lies in shells that aren't named, such as most elements' outer s, or in no orbital, as between the atoms. At the conduction-band bottom it is so large that the named shells are a poor description. Most metals' empty p shells aren't projected on, so their neighbours' counts and shares take in part of that weight."]}, "run_times": {"this_property": ["Our DFT code, r²SCAN single point with density of states (11 atoms, 144 k-points, 1,296-point k-mesh for the density of states): 55 s on 16 vCPUs (Intel Xeon)."]}}